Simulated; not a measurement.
{"series": "Sn in conducting borides, oxides and phosphides, between the sites", "what_changes": "the host", "about": "These values are gathered from the members' own records, and the series may have further members that aren't given here. A pair of members is compared in the methods that have both. The methods disagree on it if two put it in opposite orders, each by more than any stated margin, and it's otherwise too close to tell if one is within that margin. Signs are counted likewise. A percentage is null where the mean size is within the margin. Agreement between methods doesn't show that they're right.", "quantities": [{"quantity": "the solution energy from the guest's element, in eV", "methods_and_checks": [{"for": ["TiB₂", "ZrB₂", "NbB₂", "MoP", "HfB₂", "TaB₂", "IrO₂"], "about": "Calculated in the DFT code at 0 K, at r²SCAN's structures, which began from a learned potential's search. The other methods are single points. These solution energies haven't been checked against measurements."}, {"for": ["RuO₂"], "about": "The other methods are single points. These solution energies haven't been checked against measurements."}], "members": [{"member": "TiB₂", "note": "In its lowest form the guest has taken a host atom's site, and pushed that atom out. Its own record lists a doubt.", "r²SCAN": 14.12, "PBEsol": 13.67, "RPBE": 13.61, "optB86b-vdW": 13.64}, {"member": "ZrB₂", "note": "In its lowest form the guest has taken a host atom's site, and pushed that atom out. Its own record lists a doubt.", "r²SCAN": 11.93, "PBEsol": 11.9, "RPBE": 11.73, "optB86b-vdW": 11.75}, {"member": "NbB₂", "note": "In its lowest form the guest has taken a host atom's site, and pushed that atom out. Its own record lists a doubt.", "r²SCAN": 12.88, "PBEsol": 12.94, "RPBE": 12.58, "optB86b-vdW": 12.61}, {"member": "MoP", "note": "In its lowest form the guest has taken a host atom's site, and pushed that atom out.", "r²SCAN": 7.63, "PBEsol": 7.49, "RPBE": 7.29, "optB86b-vdW": 7.42}, {"member": "RuO₂"}, {"member": "HfB₂", "note": "In its lowest form the guest has taken a host atom's site, and pushed that atom out. Its own record lists a doubt.", "r²SCAN": 13.89, "PBEsol": 13.65, "RPBE": 13.37, "optB86b-vdW": 13.47}, {"member": "TaB₂", "note": "In its lowest form the guest has taken a host atom's site, and pushed that atom out. Its own record lists a doubt.", "r²SCAN": 13.52, "PBEsol": 13.51, "RPBE": 12.96, "optB86b-vdW": 13.12}, {"member": "IrO₂", "note": "In its lowest form the guest has taken a host atom's site, and pushed that atom out.", "r²SCAN": 4.08, "PBEsol": 4.66, "RPBE": 4.34, "optB86b-vdW": 4.42}]}, {"quantity": "the migration barrier as an interstitial, along the easiest direction, in eV", "methods_and_checks": [{"for": ["TiB₂", "ZrB₂", "NbB₂", "MoP", "HfB₂", "TaB₂", "IrO₂"], "about": "Calculated in the DFT code at 0 K, at r²SCAN's structures, which began from a learned potential's search. The other methods are single points. Interstitials' barriers in compounds haven't been checked against measurements."}, {"for": ["RuO₂"], "about": "The other methods are single points. Interstitials' barriers in compounds haven't been checked against measurements."}], "members": [{"member": "TiB₂", "note": "In its lowest form the guest has taken a host atom's site, and pushed that atom out. Its own record lists a doubt.", "r²SCAN": 3.53, "PBEsol": 3.6, "RPBE": 3.26, "optB86b-vdW": 3.47}, {"member": "ZrB₂", "note": "In its lowest form the guest has taken a host atom's site, and pushed that atom out. Its own record lists a doubt.", "r²SCAN": 3.66, "PBEsol": 3.79, "RPBE": 3.45, "optB86b-vdW": 3.69}, {"member": "NbB₂", "note": "In its lowest form the guest has taken a host atom's site, and pushed that atom out. Its own record lists a doubt.", "r²SCAN": 2.19, "PBEsol": 2.33, "RPBE": 2.02, "optB86b-vdW": 2.19}, {"member": "MoP", "note": "In its lowest form the guest has taken a host atom's site, and pushed that atom out.", "r²SCAN": 3.11, "PBEsol": 3.24, "RPBE": 3.18, "optB86b-vdW": 3.17}, {"member": "RuO₂"}, {"member": "HfB₂", "note": "In its lowest form the guest has taken a host atom's site, and pushed that atom out. Its own record lists a doubt.", "r²SCAN": 3.29, "PBEsol": 3.43, "RPBE": 3.05, "optB86b-vdW": 3.31}, {"member": "TaB₂", "note": "In its lowest form the guest has taken a host atom's site, and pushed that atom out. Its own record lists a doubt.", "r²SCAN": 2.13, "PBEsol": 2.02, "RPBE": 2.03, "optB86b-vdW": 2.1}, {"member": "IrO₂", "note": "In its lowest form the guest has taken a host atom's site, and pushed that atom out.", "r²SCAN": 0.89, "PBEsol": 0.82, "RPBE": 0.83, "optB86b-vdW": 0.85}]}]}